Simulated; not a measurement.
{"title": "Diffusion of Nb through Ta₄N₅, as an interstitial", "series": ["Guests in Ta₄N₅, between the sites", "Nb in conducting nitrides, between the sites"], "method": "Plane-wave PAW DFT in our DFT code, in a neutral periodic cell of the ideal crystal, of fixed size, at 0 K, with no zero-point energy or spin–orbit coupling. The learned potentials PET-MAD-S 1.6 and PET-OMat-S 1.0 proposed starting structures, and give none of the values. r²SCAN relaxed them with quicker settings: a 2×2×2 k-mesh, a smearing of 0.2 eV, coarser grids, larger cores for a host's late metals, and plane waves that fade out around 390 eV. r²SCAN's energies are single points at those structures, on a 5×5×5 mesh (interpolated from a coarser one) with that cutoff at 510 eV and a search for lower electronic and magnetic states, and are extrapolated from a smearing of 0.1 eV to none. PBEsol, RPBE and optB86b-vdW gave single points on the coarse mesh, with spin only where r²SCAN has moments and with those structures stretched to each one's own lattice, and take r²SCAN's correction for the mesh. Tantalum has 13 valence electrons.", "search": "As the barrier was high, each potential first led a narrow search of its own. Since a low form had been set aside, a wider search let a displaced atom go about 6.2 Å from the guest, in place of 4.7. That one isn't kept. In the one that is, the potential found 31 forms and tried 126 paths between them. Over all the searches, r²SCAN made 61 relaxations, screened the saddles that could matter by single points, and made 21 climbing-image elastic bands, from bent starts. No saddle's vibrations were calculated. The search lets the guest push out a host atom that stays near, but adds no other defect to the ideal crystal. This is diffusion through the perfect lattice, while in a real film grain boundaries are often much faster.", "definitions": "The migration barrier is the highest saddle of the lowest path found on which the guest can travel without end, over the defect's lowest form. The highest saddle over the guest's own element is the solution energy plus the barrier. The guest comes from body-centred cubic Nb. A relaxation volume is by how much the defect would swell the crystal at a fixed shape (which the bulk modulus also assumes), and directions are on the conventional cell's three axes.", "known_errors": "Interstitials' barriers in compounds haven't been checked against measurements. In tests, a final mesh 1.6 times as dense moved 9 barriers by 0.01 eV on average (0.4% of their size, and 0.03 eV at most), and 21 vacancies' formation energies by 0.03 eV on average (1.4% of their size, and 0.13 eV at most). Cells of twice the size moved 14 barriers by 0.09 eV on average (3.0% of their size, and 0.39 eV at most), and 12 vacancies' formation energies by 0.07 eV on average (2.3% of their size, and 0.29 eV at most). VASP in our DFT code's place moved 7 barriers by 0.01 eV on average (0.3% of their size, and 0.02 eV at most), and 4 vacancies' formation energies by 0.01 eV on average (0.3% of their size, and 0.02 eV at most). The search can miss a lower path or form. Of 53 routes that a test searched again, twice as hard and with other potentials, 4 ended with a saddle or a resting form over 0.1 eV lower, and 2 with one that much higher, by up to 23% of the barrier. ", "host": {"name": "Ta₄N₅", "structure": "rock salt with ordered vacancies on a fifth of the metal sites", "space_group": "I4/m (87)", "r²SCAN lattice constants, Å": [6.864, 6.864, 4.267], "r²SCAN bulk modulus, GPa": 311, "supercell": "135 sites, at least 12.6 Å from their images", "formation energy, eV per atom": {"r²SCAN": -1.26, "PBEsol": -1.26, "RPBE": -0.89, "optB86b-vdW": -1.26}, "r²SCAN mean Bader charges, e": {"Ta": 2.19, "N": -1.75}, "r²SCAN chemical potentials, in eV from the pure elements'": {"Ta-rich": {"Ta": 0.0, "N": -2.27}, "N-rich (where Ta vacancies cost nothing)": {"Ta": -1.96, "N": -0.7}}}, "values": {"migration barrier, eV": {"r²SCAN": 5.06, "PBEsol": 5.59, "RPBE": 4.94, "optB86b-vdW": 5.34}, "solution energy, eV": {"r²SCAN": 0.57, "PBEsol": 0.13, "RPBE": 0.78, "optB86b-vdW": 0.24}, "highest saddle over the guest's own element, eV": {"r²SCAN": 5.63, "PBEsol": 5.72, "RPBE": 5.71, "optB86b-vdW": 5.58}, "directions": "That barrier is for travel along [0 0 1] or any equivalent.", "migration barrier in all three dimensions (an upper bound), eV": {"r²SCAN": 5.15, "PBEsol": 5.59, "RPBE": 5.01, "optB86b-vdW": 5.34}, "agreement": "r²SCAN, PBEsol, RPBE and optB86b-vdW put the migration barrier from 4.94 to 5.59 eV, a spread of 13% of r²SCAN's value."}, "rates": {"about": "Each is log₁₀ of a rate in s⁻¹, as ν exp(−E/kT) with that functional's energy. ν is 3.8 THz, the frequency in a sine-shaped well of the limiting hop's r²SCAN height, length and mass. That leaves out the entropy and the number of equivalent hops, which can add two or more decades, and an error of 0.1 eV is 0.75 decades at 400 °C.", "one interstitial's passages over the highest saddle": {"100 °C": {"r²SCAN": -55.8, "PBEsol": -62.9, "RPBE": -54.1, "optB86b-vdW": -59.5}, "400 °C": {"r²SCAN": -25.3, "PBEsol": -29.3, "RPBE": -24.4, "optB86b-vdW": -27.4}, "800 °C": {"r²SCAN": -11.2, "PBEsol": -13.7, "RPBE": -10.6, "optB86b-vdW": -12.5}}}, "the lowest form, in r²SCAN": {"form": "The guest lies off the sites, 2.01 Å from the nearest.", "guest's nearest atoms' distances, Å": {"N": [2.21, 2.21, 2.21, 2.21, 2.28, 2.29]}, "guest's Bader charge, e": 1.58, "guest's Bader volume, Å³": 11.3, "guest's moment, μB": 0.0, "relaxation volume, Å³": 7.1, "atoms around the guest (x y z from it, Å)": "N 2.11 -0.63 -0.13; N 0.63 2.11 -0.13; N -2.11 0.63 -0.13; N -0.63 -2.11 -0.13; N 0.00 0.00 2.28; N 0.00 0.00 -2.29; Ta 0.75 1.93 2.06; Ta 1.93 -0.75 2.06; Ta -0.75 -1.93 2.06; Ta -1.93 0.75 2.06; Ta 1.97 -0.76 -2.34; Ta 0.76 1.97 -2.34; Ta -1.97 0.76 -2.34; Ta -0.76 -1.97 -2.34; Ta 1.56 -2.81 -0.13; Ta 2.81 1.56 -0.13; Ta -2.81 -1.56 -0.13; Ta -1.56 2.81 -0.13"}, "the highest saddle, in r²SCAN": {"on a hop in which": "an atom of Ta moves 2.96 Å", "guest's nearest atoms' distances, Å": {"N": [2.02, 2.11, 2.15, 2.24, 2.27, 2.62], "Ta": [2.62]}, "guest's Bader charge, e": 1.65, "guest's Bader volume, Å³": 11.1, "guest's moment, μB": 0.0, "relaxation volume, Å³": 17.1, "atoms around the guest (x y z from it, Å)": "N -1.98 0.37 -0.10; N 1.00 1.86 -0.08; N 0.19 -0.38 2.11; N -0.30 -2.22 -0.18; N 0.31 -0.44 -2.20; N 2.49 -0.80 0.17; Ta 1.53 -1.76 -1.21; Ta 0.68 1.81 2.04; Ta -1.91 0.47 2.09; Ta 0.73 1.74 -2.23; Ta -1.85 0.47 -2.24; Ta -2.47 -1.81 -0.11; Ta -0.55 -2.53 1.93; Ta 3.12 1.16 -0.11; Ta 2.27 -1.05 2.26; N -1.25 2.46 2.06"}, "path": {"about": "Energies here are r²SCAN's with the quicker settings, over form A, which is the lowest with the final ones. These hops can be repeated without end, and each round advances the guest by 4.27 Å along [0 0 1] on average.", "forms": {"A": {"energy, eV": 0.0, "form": "The guest lies off the sites, 2.01 Å from the nearest."}, "B": {"energy, eV": 1.28, "form": "The guest lies off the sites, 1.99 Å from the nearest. Empty or shared site: Ta (3.0 Å from the guest). An atom of Ta (4.6 Å from the guest) lies off the sites, 2.14 Å from an atom of N."}, "C": {"energy, eV": 0.17, "form": "The guest is on a site of Ta, 0.05 Å from its centre. An atom of Ta (2.9 Å from the guest) lies off the sites, 2.16 Å from an atom of N."}, "D": {"energy, eV": 1.37, "form": "The guest is on a site of Ta, 0.1 Å from its centre. Empty or shared site: Ta (2.9 Å from the guest). An atom of Ta (3.0 Å from the guest) lies off the sites, 2.13 Å from an atom of N. An atom of Ta (3.0 Å from the guest) lies off the sites, 2.13 Å from an atom of N."}}, "hops": [{"from": "A", "to": "B", "in which": "an atom of Ta moves 2.98 Å", "top, eV": 4.93}, {"from": "B", "to": "C", "in which": "the guest moves 2.99 Å", "top, eV": 4.86}, {"from": "C", "to": "D", "in which": "an atom of Ta moves 2.96 Å", "top, eV": 4.94}, {"from": "D", "to": "C", "in which": "an atom of Ta moves 2.96 Å", "top, eV": 4.94}, {"from": "C", "to": "B", "in which": "the guest moves 2.99 Å", "top, eV": 4.86}, {"from": "B", "to": "A", "in which": "an atom of Ta moves 2.98 Å", "top, eV": 4.93}]}, "run_times": ["r²SCAN relaxation of the perfect supercell, in our DFT code (135 atoms): 188 s on 16 vCPUs (AMD EPYC).", "r²SCAN single points at the full cutoff, on the fine mesh with a search for lower electronic states, and on the coarse mesh, in our DFT code (135 atoms): 647 s on 16 vCPUs (AMD EPYC).", "single points in PBEsol, RPBE, optB86b-vdW, in our DFT code (135 atoms): 196 s on 8 vCPUs (AMD EPYC).", "relaxations of a reference crystal or molecule in each functional, in our DFT code, 8 runs (1 to 9 atoms): 5 to 170 s each on 8 vCPUs (AMD EPYC).", "a search for forms and paths with the learned potential PET-MAD-S 1.6, which only proposes structures, 2 runs (136 atoms): 3,788 to 4,183 s each on 8 vCPUs (AMD EPYC).", "a stretch of the search for the lowest path, which is many r²SCAN relaxations and elastic bands, in our DFT code, 3 runs (136 atoms): 615 to 833 s each on one H100.", "a search for forms and paths with the learned potential PET-OMat-S 1.0, which only proposes structures (136 atoms): 3,148 s on 8 vCPUs (AMD EPYC).", "r²SCAN single points at the full cutoff, on the fine mesh with a search for lower electronic states, and on the coarse mesh, in our DFT code, 6 runs (136 atoms): 31 to 46 s each on one H100.", "single points in PBEsol, RPBE, optB86b-vdW, in our DFT code (136 atoms): 75 s on one H100."]}